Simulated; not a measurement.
{"series": "Adsorption of the hydrides of Si, P, S and Cl on hydroxylated α-Al₂O₃(0001), with 15.3 bridging OH per nm²", "what_changes": "the element", "about": "These values are gathered from the members' own records, and the series may have further members that aren't given here. A pair of members is compared in the methods that have both. The methods disagree on it if two put it in opposite orders, each by more than any stated margin, and it's otherwise too close to tell if one is within that margin. Signs are counted likewise. A percentage is null where the mean size is within the margin. Agreement between methods doesn't show that they're right.", "quantities": [{"quantity": "adsorption energy, in eV", "methods_and_checks": ["Plane-wave PAW DFT, with one adsorbate in a periodic slab's cell. A learned potential proposed the poses, r²SCAN+rVV10 relaxed the best, and the other functionals took its lowest structure, which they relaxed again on metals and left as it was elsewhere, so another form may be lower in them. Each value is for the lowest structure found in which the adsorbate stays whole, counted from the clean slab and the free adsorbate, and is negative for binding. A member that reacted in every start, or in effect in its lowest structure, is missing. Reactions weren't searched for and no barrier was calculated, so a member with no remark on a lower product may be only metastable too. Members can also differ in their cell, as each one's coverage shows, and unlike surfaces in their slab's thickness and in how fully they're ended."], "members": [{"member": "SiH4", "note": "0.7 per nm²; no bond to the surface; its class is unchecked against measurements", "r²SCAN+rVV10": -0.3, "rev-vdW-DF2": -0.28, "RPBE-D3": -0.33, "HSE06-D3": -0.37, "ωB97M-V": -0.34}, {"member": "PH3", "note": "0.7 per nm²; no bond to the surface; its class is unchecked against measurements", "r²SCAN+rVV10": -0.32, "rev-vdW-DF2": -0.3, "RPBE-D3": -0.33, "HSE06-D3": -0.38, "ωB97M-V": -0.33}, {"member": "H2S", "note": "0.7 per nm²; hydrogen-bonded; its class is unchecked against measurements", "r²SCAN+rVV10": -0.44, "rev-vdW-DF2": -0.4, "RPBE-D3": -0.47, "HSE06-D3": -0.47, "ωB97M-V": -0.38}, {"member": "HCl", "note": "0.7 per nm²; hydrogen-bonded; the search also met a lower product of a reaction, at -1.04 eV in r²SCAN+rVV10; its class is unchecked against measurements", "r²SCAN+rVV10": -0.5, "rev-vdW-DF2": -0.45, "RPBE-D3": -0.46, "HSE06-D3": -0.51, "ωB97M-V": -0.38}], "agreement": {"margin": 0.05, "all methods": {"on_each_member's_sign": {"agree": 4, "disagree": 0}, "on_each_pair's_order": {"agree": 0, "disagree": 0, "too_close_to_tell": 6}}, "rev-vdW-DF2 against r²SCAN+rVV10": {"on_each_member's_sign": {"agree": 4, "disagree": 0}, "on_each_pair's_order": {"agree": 4, "disagree": 0, "too_close_to_tell": 2}, "mean_difference": 0.0325, "mean_absolute_difference_as_percent_of_the_mean_size": 8.3, "mean_absolute_difference_in_changes_between_members_as_percent_of_their_mean_size": 15.3}, "RPBE-D3 against r²SCAN+rVV10": {"on_each_member's_sign": {"agree": 4, "disagree": 0}, "on_each_pair's_order": {"agree": 4, "disagree": 0, "too_close_to_tell": 2}, "mean_difference": -0.0075, "mean_absolute_difference_as_percent_of_the_mean_size": 7.1, "mean_absolute_difference_in_changes_between_members_as_percent_of_their_mean_size": 31.9}, "HSE06-D3 against r²SCAN+rVV10": {"on_each_member's_sign": {"agree": 4, "disagree": 0}, "on_each_pair's_order": {"agree": 4, "disagree": 0, "too_close_to_tell": 2}, "mean_difference": -0.0425, "mean_absolute_difference_as_percent_of_the_mean_size": 10.9, "mean_absolute_difference_in_changes_between_members_as_percent_of_their_mean_size": 29.2}, "ωB97M-V against r²SCAN+rVV10": {"on_each_member's_sign": {"agree": 4, "disagree": 0}, "on_each_pair's_order": {"agree": 0, "disagree": 0, "too_close_to_tell": 6}, "mean_difference": 0.0325, "mean_absolute_difference_as_percent_of_the_mean_size": 14.7, "mean_absolute_difference_in_changes_between_members_as_percent_of_their_mean_size": 76.4}}}]}